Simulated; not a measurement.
{"title": "O dissolved in Al, between its sites and at its vacancies", "series": ["Light impurities in Al, at vacancies", "Light impurities in Al, between the sites", "O in elemental metals, at vacancies", "O in elemental metals, between the sites"], "method": "Plane-wave PAW DFT in VASP 6.6.1, in a neutral periodic cell of the ideal crystal, of fixed size, with no spin–orbit coupling. The supercells have no spin, though PBEsol tested the guest's main structures for a moment. The learned potentials PET-MAD-S 1.6 and PET-OMat-S 1.0 proposed structures and shaped the optimiser's steps, and give none of the values. r²SCAN relaxed them with quicker settings: a coarse 2×2×2 k-mesh, a smearing of 0.2 eV, a cutoff of 400 eV, and softer PAW datasets, some with fewer semicore shells. Those also gave the guest's force constants, by central differences with the host held still. Its final energies are single points at 500 eV, with the recommended or harder datasets, on a 5×5×5 mesh in the coarse mesh's density (Harris's energy), extrapolated from a smearing of 0.1 eV to none. For those each structure was given any symmetry that it had within 0.1 Å, and stretched to those datasets' lattice, which was relaxed at 800 eV. r²SCAN+rVV10, PBEsol and RPBE gave single points at those structures on the coarse mesh, stretched to each one's own lattice (for r²SCAN+rVV10 only to first order, by the pressure), and take r²SCAN's correction for the mesh and its force constants. Each relaxed its own gases and elements.", "search": "Each potential relaxed the guest from starts all over the crystal and within 2.8 Å of each vacancy, and shook the lowest forms. r²SCAN screened the unlike low ones by single points, and relaxed the likeliest. A lower form can be missed, and the guest meets no other defect or guest. Twenty random cases were searched again, harder and from another seed but with the same potentials. They gave no lower interstitial, and one trap that was 0.04 eV lower. ", "definitions": "A solution energy is that of putting one guest atom in the crystal, in the lowest form found, and is positive where that costs energy. It's static unless it has the zero-point energies, of the guest and the gas alone. At a vacancy the guest may take the empty site or lie beside it, and the removed atom joins the host. A binding energy is that gained when an interstitial guest meets a vacancy that is already there. A solubility is the guests per host atom in equilibrium with 1 bar of each named gas, for an ideal gas and guests that don't meet. Above about −2 it only says how far the guest's activity must fall for the solution to be dilute, and any compound that the guest forms with the host would cap it. Values at a temperature count the guest's own harmonic vibrations and its equivalent places, but not the host's vibrations, expansion, melting or changes of phase, which can be worth a decade or two. A relaxation volume is the defect's swelling of the crystal at a fixed shape: the rise in the cell's pressure times its volume, over the bulk modulus for an even scaling of the perfect crystal. A free crystal's can differ much where the crystal is anisotropic or its atoms shift under pressure, and a small one even in sign. The strain energy is roughly what the even swelling would release, and hasn't been taken off.", "known_errors": "The main method was set against measurements of B, C, N or O in metals, few of which are the metals of chips: 4 heats of solution were off by 35% on average (0.32 eV, at worst 0.76, and 1 too high), and their changes between hosts by 29%, with the right sign in 3 of the 3 large ones; 3 heats of solution under −2 eV were off by 3% on average (0.18 eV, at worst 0.25, and 2 too high), and their changes between hosts by 15%, with the right sign in 2 of the 2 large ones; 3 solubilities were off by 1.6 decades on average (at worst 1.6, and 1 too high). That missed our marks for the heats of solution. Any other quantity here is unchecked. In tests, a still finer mesh moved solution and binding energies by up to 0.07 eV (6%) in eight cases, harder datasets at 600 eV by up to 0.04 eV (1%) in six, and a self-consistent density moved five solution energies by up to 0.03 eV (1%). Seventeen metals' vacancies were within 3% of a second program's. The fine mesh's own correction can be 0.6 eV (20 to 60%), so the other methods, which borrow it, aren't wholly independent. The cell's size wasn't tested. Relaxation volumes come from the coarse mesh, and were up to 12% off for five interstitials, and probably about 20% for copper's vacancy, though one doubtful test gave 50%.", "host": {"name": "Al", "structure": "face-centred cubic", "space_group": "Fm-3m (225)", "r²SCAN lattice constants, Å": [3.986, 3.986, 3.986], "r²SCAN bulk modulus, under a uniform stretch with no relaxation, GPa": 94, "supercell": "108 sites, about 12 Å or more from their images"}, "forms": {"as an interstitial": {"solution energy, eV": {"from O₂ gas": {"static": {"r²SCAN": -3.55, "r²SCAN+rVV10": -3.64, "PBEsol": -3.47, "RPBE": -2.94}, "with zero-point energies": {"r²SCAN": -3.52, "r²SCAN+rVV10": -3.61, "PBEsol": -3.43, "RPBE": -2.9}}, "from H₂O, leaving H₂": {"static": {"r²SCAN": -1.06, "r²SCAN+rVV10": -1.15, "PBEsol": -0.83, "RPBE": -0.58}, "with zero-point energies": {"r²SCAN": -1.28, "r²SCAN+rVV10": -1.37, "PBEsol": -1.04, "RPBE": -0.78}}}, "agreement": "r²SCAN, r²SCAN+rVV10, PBEsol and RPBE put the static solution energy from O₂ gas from -3.64 to -2.94 eV, a spread of 20% of r²SCAN's value.", "log₁₀ of the solubility in this form": {"under O₂": {"100 °C": {"r²SCAN": 43.3, "r²SCAN+rVV10": 44.5, "PBEsol": 42.1, "RPBE": 35.0}, "400 °C": {"r²SCAN": 22.0, "r²SCAN+rVV10": 22.7, "PBEsol": 21.4, "RPBE": 17.4}, "800 °C": {"r²SCAN": 12.2, "r²SCAN+rVV10": 12.6, "PBEsol": 11.8, "RPBE": 9.3}}, "under H₂O and H₂": {"100 °C": {"r²SCAN": 15.0, "r²SCAN+rVV10": 16.2, "PBEsol": 11.7, "RPBE": 8.2}, "400 °C": {"r²SCAN": 7.5, "r²SCAN+rVV10": 8.2, "PBEsol": 5.7, "RPBE": 3.7}, "800 °C": {"r²SCAN": 4.2, "r²SCAN+rVV10": 4.6, "PBEsol": 3.0, "RPBE": 1.8}}}, "r²SCAN's lowest form": {"form": "The guest lies 1.73 Å from the nearest site, which is one of Al.", "guest's nearest atoms' distances, Å": {"Al": [1.87, 1.87, 1.87, 1.87]}, "guest's Bader charge, e": -1.85, "guest's Bader volume, Å³": 12.4, "quanta of the guest's vibrations, meV": [57, 57, 57], "relaxation volume, Å³": 7.7, "strain energy of the fixed cell, eV": 0.01, "atoms around the guest (x y z from it, Å)": "Al -1.08 -1.08 1.08; Al 1.08 -1.08 -1.08; Al -1.08 1.08 -1.08; Al 1.08 1.08 1.08; Al -1.00 -3.02 -1.00; Al 1.00 -3.02 1.00; Al -3.02 -1.00 -1.00; Al -1.00 -1.00 -3.02; Al 1.00 -1.00 3.02; Al 3.02 -1.00 1.00; Al -3.02 1.00 1.00; Al -1.00 1.00 3.02; Al 1.00 1.00 -3.02; Al 3.02 1.00 -1.00; Al -1.00 3.02 1.00; Al 1.00 3.02 -1.00"}}, "at a vacancy": {"lone vacancy's formation energy, eV": {"r²SCAN": 0.78, "r²SCAN+rVV10": 0.83, "PBEsol": 0.73, "RPBE": 0.58}, "solution energy, with the making of the vacancy, eV": {"from O₂ gas": {"static": {"r²SCAN": -2.9, "r²SCAN+rVV10": -2.94, "PBEsol": -2.8, "RPBE": -2.48}, "with zero-point energies": {"r²SCAN": -2.86, "r²SCAN+rVV10": -2.9, "PBEsol": -2.76, "RPBE": -2.44}}, "from H₂O, leaving H₂": {"static": {"r²SCAN": -0.41, "r²SCAN+rVV10": -0.45, "PBEsol": -0.16, "RPBE": -0.12}, "with zero-point energies": {"r²SCAN": -0.63, "r²SCAN+rVV10": -0.66, "PBEsol": -0.37, "RPBE": -0.32}}}, "binding energy, eV": {"static": {"r²SCAN": 0.13, "r²SCAN+rVV10": 0.13, "PBEsol": 0.06, "RPBE": 0.12}, "with zero-point energies": {"r²SCAN": 0.13, "r²SCAN+rVV10": 0.12, "PBEsol": 0.06, "RPBE": 0.12}}, "agreement": "r²SCAN, r²SCAN+rVV10, PBEsol and RPBE put the static binding energy from 0.06 to 0.13 eV, a spread of 54% of r²SCAN's value.", "log₁₀ of the vacancies per host atom that would trap half of the guests": {"100 °C": {"r²SCAN": -2.4, "r²SCAN+rVV10": -2.3, "PBEsol": -1.4, "RPBE": -2.2}, "400 °C": {"r²SCAN": -1.6, "r²SCAN+rVV10": -1.6, "PBEsol": -1.1, "RPBE": -1.5}, "800 °C": {"r²SCAN": -1.2, "r²SCAN+rVV10": -1.2, "PBEsol": -0.9, "RPBE": -1.2}}, "log₁₀ of the solubility in this form, with vacancies in equilibrium": {"under O₂": {"100 °C": {"r²SCAN": 35.1, "r²SCAN+rVV10": 35.5, "PBEsol": 33.6, "RPBE": 29.4}, "400 °C": {"r²SCAN": 17.7, "r²SCAN+rVV10": 18.0, "PBEsol": 17.0, "RPBE": 14.6}, "800 °C": {"r²SCAN": 9.8, "r²SCAN+rVV10": 9.9, "PBEsol": 9.3, "RPBE": 7.8}}, "under H₂O and H₂": {"100 °C": {"r²SCAN": 6.8, "r²SCAN+rVV10": 7.3, "PBEsol": 3.3, "RPBE": 2.6}, "400 °C": {"r²SCAN": 3.2, "r²SCAN+rVV10": 3.5, "PBEsol": 1.3, "RPBE": 0.9}, "800 °C": {"r²SCAN": 1.7, "r²SCAN+rVV10": 1.9, "PBEsol": 0.5, "RPBE": 0.3}}}, "in r²SCAN": {"form": "The guest lies 1.72 Å from the nearest site, which is one of Al. Site with no atom of its own within 0.7 Å: Al (1.7 Å from the guest).", "guest's nearest atoms' distances, Å": {"Al": [1.8, 1.8, 1.8]}, "guest's Bader charge, e": -1.75, "guest's Bader volume, Å³": 14.0, "quanta of the guest's vibrations, meV": [39, 69, 69], "relaxation volume, Å³": 3.8, "strain energy of the fixed cell, eV": 0.0, "atoms around the guest (x y z from it, Å)": "Al -1.01 1.10 1.01; Al 1.10 -1.01 1.01; Al -1.01 -1.01 -1.10; Al -0.98 -3.00 0.98; Al -3.00 -0.98 0.98; Al -0.98 -0.98 3.00; Al 3.02 1.01 0.98; Al -0.98 1.01 -3.02; Al 1.01 3.02 0.98; Al -0.98 3.02 -1.01; Al 1.01 -0.98 -3.02; Al 3.02 -0.98 -1.01; Al 1.01 1.01 3.01; Al -3.01 1.01 -1.01; Al 1.01 -3.01 -1.01"}}}, "run_times": ["a perfect crystal, relaxed in r²SCAN in VASP, 3 runs (1 atoms): 31 to 73 s each on 32 vCPUs (AMD EPYC, Intel Xeon).", "a perfect crystal, relaxed in PBEsol in VASP, 2 runs (1 atoms): 27 to 30 s each on 32 vCPUs (AMD EPYC).", "a perfect crystal, relaxed in RPBE in VASP, 2 runs (1 atoms): 27 s each on 32 vCPUs (AMD EPYC).", "a perfect crystal, relaxed in r²SCAN+rVV10 in VASP, 2 runs (1 atoms): 52 to 121 s each on 32 vCPUs (AMD EPYC, Intel Xeon).", "a reference gas, relaxed in r²SCAN in VASP, with its vibrations, 3 runs (2 to 3 atoms): 197 to 478 s each on 16 vCPUs (AMD EPYC).", "a reference gas, relaxed in PBEsol in VASP, with its vibrations, 3 runs (2 to 3 atoms): 195 to 297 s each on 16 vCPUs (AMD EPYC, Intel Xeon).", "a reference gas, relaxed in RPBE in VASP, with its vibrations, 3 runs (2 to 3 atoms): 90 to 297 s each on 16 vCPUs (AMD EPYC, Intel Xeon).", "a reference gas, relaxed in r²SCAN+rVV10 in VASP, with its vibrations, 3 runs (2 to 3 atoms): 550 to 1,077 s each on 16 vCPUs (AMD EPYC).", "single points in r²SCAN and r²SCAN+rVV10 in VASP, with Bader charges by critic2, and r²SCAN's levels on the fine mesh, 5 runs (107 to 109 atoms): 731 to 2,269 s each on 32 vCPUs (AMD EPYC, Intel Xeon).", "a PBEsol single point in VASP, on the coarse mesh, 5 runs (107 to 109 atoms): 194 to 356 s each on 16 vCPUs (AMD EPYC, Intel Xeon).", "a RPBE single point in VASP, on the coarse mesh, 5 runs (107 to 109 atoms): 182 to 357 s each on 16 vCPUs (AMD EPYC).", "a search for forms and paths with the learned potential PET-MAD-S 1.6, which only proposes structures (109 atoms): 629 s on 8 vCPUs (AMD EPYC).", "a search for forms and paths with the learned potential PET-OMat-S 1.0, which only proposes structures (109 atoms): 350 s on 8 vCPUs (AMD EPYC).", "the choice of the next runs, with any further paths from the learned potential PET-MAD-S 1.6, 3 runs: 1 to 2 s each on 4 vCPUs (AMD EPYC, Intel Xeon).", "a r²SCAN single point in VASP, to screen a proposed structure, 6 runs (108 to 109 atoms): 235 to 538 s each on 16 vCPUs (AMD EPYC, Intel Xeon).", "a r²SCAN relaxation in VASP, with the guest's force constants, 2 runs (108 to 109 atoms): 1,003 to 1,230 s each on 32 vCPUs (AMD EPYC).", "a r²SCAN search for a saddle in VASP, with the guest's force constants and a descent to its ends (109 atoms): 1,897 s on 32 vCPUs (AMD EPYC).", "PBEsol single points in VASP, with and without spin, 3 runs (108 to 109 atoms): 506 to 654 s each on 16 vCPUs (AMD EPYC, Intel Xeon).", "a search for single sites' forms with the learned potential PET-MAD-S 1.6, which only proposes structures (107 atoms): 239 s on 4 vCPUs (AMD EPYC).", "a search for single sites' forms with the learned potential PET-OMat-S 1.0, which only proposes structures (107 atoms): 134 s on 4 vCPUs (AMD EPYC).", "a r²SCAN relaxation in VASP (107 atoms): 497 s on 32 vCPUs (Intel Xeon).", "a search for the guest's forms at a vacancy with the learned potential PET-MAD-S 1.6, which only proposes structures (108 atoms): 214 s on 8 vCPUs (AMD EPYC).", "a search for the guest's forms at a vacancy with the learned potential PET-OMat-S 1.0, which only proposes structures (108 atoms): 88 s on 8 vCPUs (Intel Xeon)."]}